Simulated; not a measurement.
{"material": "amorphous Al₆₅Sc₂₂La₁₃ oxide", "family": "silicate, aluminate and oxynitride glasses", "design": {"Al": 65, "Mg": 0, "Sr": 0, "La": 13, "Y": 0, "Sc": 22, "Ta": 0, "Ti": 0, "nitrogen": 0}, "nominal_atomic_percent": {"Al": 26.0, "Sc": 8.8, "La": 5.2, "O": 60.0}, "method": "One small cell of this glass, which a learned potential quenched from the melt. r²SCAN in the DFT code relaxed the atoms without spin, in a cell whose volume the potential had set, and HSE06 was run on the result. A gap lies between a cell's highest filled and lowest empty levels at Γ, so tail and defect states count. The formation energy is from the elements' crystals and O₂ and N₂ molecules, with no correction. The quench is many orders of magnitude faster than any real melt's, and the glass has no hydrogen or pores, so a deposited film may be denser or lighter. This composition may crystallise or unmix when it is really melted.", "check_against_measurements": "None of these values has been checked against measurements.", "atoms_in_the_cell": {"Al": 21, "La": 4, "O": 48, "Sc": 7}, "shows_crystalline_order": false, "formation_energy_ev_per_atom": -3.335, "r2scan_gap_ev": 4.312, "hse06_gap_ev": 5.36, "relaxation": {"converged": true, "steps": 6, "energy_change_ev": -0.094, "largest_force_left_ev_per_angstrom": 0.064}, "structure_from_the_learned_potential": {"cubic_cell_side_angstrom": 9.994, "positions_angstrom": {"Al": [[2.897, 0.223, 2.372], [0.761, 8.512, 7.519], [9.282, 1.633, 6.949], [6.582, 5.234, 1.163], [8.197, 7.486, 1.155], [8.586, 0.071, 4.488], [1.924, 2.559, 0.818], [4.235, 6.716, 4.481], [7.998, 0.292, 1.454], [7.651, 2.883, 9.63], [4.487, 3.095, 9.054], [4.011, 8.561, 6.984], [9.151, 6.521, 6.467], [2.793, 3.263, 6.619], [7.48, 7.475, 8.252], [6.807, 9.566, 6.366], [0.865, 9.351, 0.522], [9.638, 4.809, 1.514], [5.526, 9.21, 2.71], [2.235, 6.049, 6.663], [4.449, 1.03, 4.955]], "La": [[0.841, 7.181, 3.48], [3.93, 4.085, 2.772], [3.166, 6.894, 0.111], [6.326, 4.215, 6.511]], "O": [[4.289, 1.306, 8.885], [7.288, 6.762, 9.805], [2.977, 6.25, 3.38], [2.488, 1.956, 2.374], [5.073, 9.755, 6.172], [3.101, 1.645, 6.086], [8.14, 4.241, 0.709], [8.296, 1.02, 3.018], [6.844, 9.114, 8.069], [1.82, 8.872, 1.9], [1.74, 2.738, 7.979], [0.335, 4.567, 3.089], [1.509, 8.549, 9.129], [4.865, 5.739, 1.012], [2.073, 4.571, 5.708], [8.809, 2.656, 8.299], [5.266, 7.901, 3.782], [2.416, 9.25, 6.835], [3.403, 3.434, 0.39], [9.175, 7.711, 7.826], [9.804, 6.58, 1.308], [9.173, 9.116, 0.874], [0.715, 3.804, 0.524], [5.737, 0.658, 3.666], [6.176, 3.57, 9.028], [1.408, 1.008, 0.135], [6.099, 3.73, 2.191], [7.548, 8.698, 4.989], [6.867, 8.92, 1.587], [8.983, 6.272, 4.728], [9.506, 4.863, 6.919], [4.167, 3.877, 7.488], [0.186, 9.394, 4.382], [7.837, 3.57, 4.84], [7.206, 1.297, 0.292], [3.154, 0.051, 4.098], [7.226, 6.492, 6.772], [5.468, 5.483, 4.668], [4.345, 8.376, 8.703], [5.062, 2.746, 4.78], [4.347, 9.67, 1.454], [0.324, 0.266, 7.33], [0.258, 2.175, 5.543], [2.002, 5.722, 8.371], [0.943, 7.181, 6.229], [3.712, 6.992, 6.173], [7.398, 6.366, 2.344], [7.911, 0.93, 6.012]], "Sc": [[2.348, 0.811, 8.273], [6.757, 2.49, 3.581], [7.047, 6.766, 4.293], [9.784, 4.092, 4.935], [5.498, 9.867, 9.611], [1.539, 0.52, 5.33], [0.536, 4.197, 8.508]]}}, "structure_relaxed_by_dft": {"cubic_cell_side_angstrom": 9.994, "positions_angstrom": {"Al": [[2.896, 0.21, 2.372], [0.768, 8.52, 7.498], [9.271, 1.643, 6.943], [6.582, 5.212, 1.203], [8.21, 7.475, 1.143], [8.581, 0.068, 4.485], [1.941, 2.574, 0.831], [4.226, 6.73, 4.459], [7.979, 0.278, 1.465], [7.652, 2.865, 9.635], [4.494, 3.085, 9.071], [4.007, 8.566, 6.979], [9.159, 6.52, 6.466], [2.792, 3.262, 6.626], [7.489, 7.48, 8.24], [6.811, 9.567, 6.362], [0.855, 9.383, 0.512], [9.649, 4.81, 1.528], [5.526, 9.204, 2.708], [2.241, 6.045, 6.66], [4.44, 1.013, 4.942]], "La": [[0.827, 7.183, 3.489], [3.939, 4.071, 2.834], [3.159, 6.887, 0.184], [6.306, 4.217, 6.524]], "O": [[4.281, 1.282, 8.892], [7.313, 6.763, 9.794], [2.966, 6.274, 3.353], [2.482, 1.941, 2.384], [5.072, 9.75, 6.168], [3.087, 1.653, 6.061], [8.152, 4.23, 0.712], [8.282, 1.018, 3.019], [6.839, 9.117, 8.068], [1.819, 8.877, 1.869], [1.729, 2.748, 7.98], [0.336, 4.584, 3.105], [1.508, 8.608, 9.111], [4.891, 5.763, 1.03], [2.114, 4.575, 5.693], [8.814, 2.652, 8.309], [5.288, 7.885, 3.766], [2.418, 9.261, 6.834], [3.425, 3.43, 0.413], [9.181, 7.727, 7.803], [9.823, 6.577, 1.294], [9.173, 9.117, 0.89], [0.752, 3.84, 0.526], [5.707, 0.657, 3.647], [6.182, 3.554, 9.03], [1.389, 1.041, 0.125], [6.101, 3.725, 2.221], [7.544, 8.698, 4.984], [6.867, 8.897, 1.594], [8.993, 6.282, 4.729], [9.534, 4.868, 6.918], [4.171, 3.85, 7.501], [0.18, 9.401, 4.364], [7.826, 3.598, 4.844], [7.19, 1.287, 0.304], [3.14, 0.016, 4.098], [7.231, 6.483, 6.774], [5.448, 5.487, 4.641], [4.345, 8.358, 8.702], [5.075, 2.734, 4.787], [4.343, 9.642, 1.443], [0.329, 0.281, 7.294], [0.244, 2.186, 5.535], [2.008, 5.721, 8.372], [0.956, 7.181, 6.219], [3.711, 7.005, 6.16], [7.438, 6.348, 2.358], [7.899, 0.94, 6.0]], "Sc": [[2.307, 0.798, 8.276], [6.769, 2.478, 3.598], [7.044, 6.75, 4.292], [9.761, 4.099, 4.927], [5.464, 9.845, 9.615], [1.52, 0.541, 5.314], [0.534, 4.211, 8.516]]}}, "run_times": ["a learned potential's quench at 7 K/ps in LAMMPS, 4 melts to a run, 4 runs (400 atoms): 2,613 to 4,777 s each on 4 vCPUs (AMD EPYC).", "a learned potential's quench of 6 small cells in LAMMPS (80 atoms): 295 s on 4 vCPUs (AMD EPYC).", "r²SCAN relaxation, 6 runs (80 atoms): 22 to 68 s each on 16 vCPUs (Intel Xeon).", "r²SCAN single point, 6 runs (80 atoms): 10 to 18 s each on 16 vCPUs (Intel Xeon).", "HSE06 single point, 6 runs (80 atoms): 17 to 36 s each on 16 vCPUs (Intel Xeon)."]}